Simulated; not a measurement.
{"series": "Paramagnetic pairs with N on a site of O in bixbyite Y₂O₃, at the charge +1", "what_changes": "its partner (a small v is a vacancy)", "about": "These values are gathered from the members' own records, and the series may have further members that aren't given here. A pair of members is compared in the methods that have both. The methods disagree on it if two put it in opposite orders, each by more than any stated margin, and it's otherwise too close to tell if one is within that margin. Signs are counted likewise. A percentage is null where the mean size is within the margin. Agreement between methods doesn't show that they're right.", "quantities": [{"quantity": "the principal hyperfine coupling of ¹⁷O, for the shell and along the axis where it's largest in HSE06, in MHz", "methods_and_checks": ["These are calculated by DFT in VASP, in HSE06, a dielectric-dependent PBE0, r²SCAN and PBEsol, all at HSE06's static structure, with no spin–orbit coupling. Even in the hybrids, a small isotropic part can be off by tens of per cent or more for that reason, as each record's tests on radicals show. Each cell has one k-point. For the same spin density a coupling goes as 1/S. Against measured couplings, HSE06's median error in size was 7% for nuclei other than transition-metal guests' own, which passed our check, and 39% for those, which missed it: d³ and d⁵ ions were too small, and the d⁷ and d⁸ ions of Co, Ni and Cu too large."], "members": [{"member": "Ca_Y, S = 1/2", "note": "on site 2 of Y's 2 kinds (6 O at a mean 2.28 Å in the crystal)", "HSE06": -95.2, "DD-PBE0": -95.6, "r²SCAN": -109.0, "PBEsol": -86.3}, {"member": "F_O, S = 1/2", "HSE06": -20.4, "DD-PBE0": -20.1, "r²SCAN": -25.3, "PBEsol": -24.9}, {"member": "Ge_Y, S = 1/2", "note": "on site 2 of Y's 2 kinds (6 O at a mean 2.28 Å in the crystal)", "HSE06": -43.2, "DD-PBE0": -42.4, "r²SCAN": -50.4, "PBEsol": -50.4}, {"member": "H_i, S = 1/2", "note": "never the lowest charge", "HSE06": -59.1, "DD-PBE0": -57.8, "r²SCAN": -68.3, "PBEsol": -62.2}, {"member": "Hf_Y, S = 1/2", "note": "on site 2 of Y's 2 kinds (6 O at a mean 2.28 Å in the crystal)", "HSE06": -34.7, "DD-PBE0": -34.4, "r²SCAN": -40.4, "PBEsol": -39.2}, {"member": "N_O, S = 1/2", "HSE06": -3.89, "DD-PBE0": -3.82, "r²SCAN": -4.61, "PBEsol": -4.73}, {"member": "Si_Y, S = 1/2", "note": "on site 2 of Y's 2 kinds (6 O at a mean 2.28 Å in the crystal)", "HSE06": -38.1, "DD-PBE0": -37.6, "r²SCAN": -44.8, "PBEsol": -44.5}, {"member": "v_Y, S = 1/2", "note": "on site 2 of Y's 2 kinds (6 O at a mean 2.28 Å in the crystal)", "HSE06": -69.7, "DD-PBE0": -70.1, "r²SCAN": -78.2, "PBEsol": -58.5}], "agreement": {"margin": 1.0, "all methods": {"on_each_member's_sign": {"agree": 8, "disagree": 0}, "on_each_pair's_order": {"agree": 27, "disagree": 1}}, "DD-PBE0 against HSE06": {"on_each_member's_sign": {"agree": 8, "disagree": 0}, "on_each_pair's_order": {"agree": 28, "disagree": 0}, "mean_difference": 0.309, "mean_absolute_difference_as_percent_of_the_mean_size": 1.1, "mean_absolute_difference_in_changes_between_members_as_percent_of_their_mean_size": 2.0}, "r²SCAN against HSE06": {"on_each_member's_sign": {"agree": 8, "disagree": 0}, "on_each_pair's_order": {"agree": 28, "disagree": 0}, "mean_difference": -7.09, "mean_absolute_difference_as_percent_of_the_mean_size": 15.6, "mean_absolute_difference_in_changes_between_members_as_percent_of_their_mean_size": 12.7}, "PBEsol against HSE06": {"on_each_member's_sign": {"agree": 8, "disagree": 0}, "on_each_pair's_order": {"agree": 27, "disagree": 1}, "mean_difference": -0.805, "mean_absolute_difference_as_percent_of_the_mean_size": 12.8, "mean_absolute_difference_in_changes_between_members_as_percent_of_their_mean_size": 22.6}}}, {"quantity": "the principal hyperfine coupling of ⁸⁹Y, for the shell and along the axis where it's largest in HSE06, in MHz", "methods_and_checks": ["These are calculated by DFT in VASP, in HSE06, a dielectric-dependent PBE0, r²SCAN and PBEsol, all at HSE06's static structure, with no spin–orbit coupling. Even in the hybrids, a small isotropic part can be off by tens of per cent or more for that reason, as each record's tests on radicals show. Each cell has one k-point. For the same spin density a coupling goes as 1/S. Against measured couplings, HSE06's median error in size was 7% for nuclei other than transition-metal guests' own, which passed our check, and 39% for those, which missed it: d³ and d⁵ ions were too small, and the d⁷ and d⁸ ions of Co, Ni and Cu too large."], "members": [{"member": "Ca_Y, S = 1/2", "note": "on site 2 of Y's 2 kinds (6 O at a mean 2.28 Å in the crystal)", "HSE06": -13.0, "DD-PBE0": -13.1, "r²SCAN": -14.4, "PBEsol": -13.6}, {"member": "F_O, S = 1/2", "HSE06": -33.6, "DD-PBE0": -34.3, "r²SCAN": -33.7, "PBEsol": -23.6}, {"member": "Ge_Y, S = 1/2", "note": "on site 2 of Y's 2 kinds (6 O at a mean 2.28 Å in the crystal)", "HSE06": -8.33, "DD-PBE0": -8.6, "r²SCAN": -7.83, "PBEsol": -4.49}, {"member": "H_i, S = 1/2", "note": "never the lowest charge", "HSE06": -34.9, "DD-PBE0": -36.0, "r²SCAN": -34.9, "PBEsol": -23.3}, {"member": "Hf_Y, S = 1/2", "note": "on site 2 of Y's 2 kinds (6 O at a mean 2.28 Å in the crystal)", "HSE06": -28.4, "DD-PBE0": -28.9, "r²SCAN": -28.8, "PBEsol": -21.3}, {"member": "N_O, S = 1/2", "HSE06": -27.9, "DD-PBE0": -27.9, "r²SCAN": -29.3, "PBEsol": -28.7}, {"member": "Si_Y, S = 1/2", "note": "on site 2 of Y's 2 kinds (6 O at a mean 2.28 Å in the crystal)", "HSE06": -7.33, "DD-PBE0": -7.53, "r²SCAN": -6.83, "PBEsol": -4.25}, {"member": "v_Y, S = 1/2", "note": "on site 2 of Y's 2 kinds (6 O at a mean 2.28 Å in the crystal)", "HSE06": 4.57, "DD-PBE0": 4.64, "r²SCAN": 4.6, "PBEsol": 3.02}], "agreement": {"margin": 1.0, "all methods": {"on_each_member's_sign": {"agree": 8, "disagree": 0}, "on_each_pair's_order": {"agree": 23, "disagree": 2, "too_close_to_tell": 3}}, "DD-PBE0 against HSE06": {"on_each_member's_sign": {"agree": 8, "disagree": 0}, "on_each_pair's_order": {"agree": 26, "disagree": 0, "too_close_to_tell": 2}, "mean_difference": -0.35, "mean_absolute_difference_as_percent_of_the_mean_size": 1.9, "mean_absolute_difference_in_changes_between_members_as_percent_of_their_mean_size": 2.7}, "r²SCAN against HSE06": {"on_each_member's_sign": {"agree": 8, "disagree": 0}, "on_each_pair's_order": {"agree": 26, "disagree": 0, "too_close_to_tell": 2}, "mean_difference": -0.284, "mean_absolute_difference_as_percent_of_the_mean_size": 2.7, "mean_absolute_difference_in_changes_between_members_as_percent_of_their_mean_size": 5.0}, "PBEsol against HSE06": {"on_each_member's_sign": {"agree": 8, "disagree": 0}, "on_each_pair's_order": {"agree": 23, "disagree": 2, "too_close_to_tell": 3}, "mean_difference": 4.08, "mean_absolute_difference_as_percent_of_the_mean_size": 24.4, "mean_absolute_difference_in_changes_between_members_as_percent_of_their_mean_size": 35.2}}}]}